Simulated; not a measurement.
{"series": "Competing phases: perovskite ATiO₃ with 1 Nd for A and 1 Al for Ti in 8 formula units, with its cations in a quasi-random order, stress-free", "what_changes": "A", "about": "These values are gathered from the members' own records, and the series may have further members that aren't given here. A pair of members is compared in the methods that have both. The methods disagree on it if two put it in opposite orders, each by more than any stated margin, and it's otherwise too close to tell if one is within that margin. Signs are counted likewise. A percentage is null where the mean size is within the margin. Agreement between methods doesn't show that they're right.", "quantities": [{"quantity": "its energy over the compounds into which it could split, in meV per formula unit", "methods_and_checks": ["DFT in VASP at 0 K, in small ordered cells, from structures that the learned potential PET-MAD proposed. Each functional has its own relaxations, but for HSE06, which is on the r²SCAN+rVV10 structures. For such cells it has no check against measurements. A doped cell is one arrangement in one shape of cell, either of which can decide the sign of a change."], "members": [{"member": "Ba", "r²SCAN+rVV10": 120.1, "PBEsol": 104.8, "LDA": 100.1, "HSE06": 129.7}, {"member": "Ca", "r²SCAN+rVV10": 27.0, "PBEsol": 19.8, "LDA": 24.0}, {"member": "Sr", "r²SCAN+rVV10": 45.4, "PBEsol": 37.2, "LDA": 33.9, "HSE06": 48.4}], "agreement": {"margin": 1.5, "all methods": {"on_each_member's_sign": {"agree": 3, "disagree": 0}, "on_each_pair's_order": {"agree": 3, "disagree": 0}}, "PBEsol against r²SCAN+rVV10": {"on_each_member's_sign": {"agree": 3, "disagree": 0}, "on_each_pair's_order": {"agree": 3, "disagree": 0}, "mean_difference": -10.2, "mean_absolute_difference_as_percent_of_the_mean_size": 15.9, "mean_absolute_difference_in_changes_between_members_as_percent_of_their_mean_size": 8.7}, "LDA against r²SCAN+rVV10": {"on_each_member's_sign": {"agree": 3, "disagree": 0}, "on_each_pair's_order": {"agree": 3, "disagree": 0}, "mean_difference": -11.5, "mean_absolute_difference_as_percent_of_the_mean_size": 17.9, "mean_absolute_difference_in_changes_between_members_as_percent_of_their_mean_size": 18.3}, "HSE06 against r²SCAN+rVV10": {"on_each_member's_sign": {"agree": 2, "disagree": 0}, "on_each_pair's_order": {"agree": 1, "disagree": 0}, "mean_difference": 6.3, "mean_absolute_difference_as_percent_of_the_mean_size": 7.6, "mean_absolute_difference_in_changes_between_members_as_percent_of_their_mean_size": 8.8}}}]}